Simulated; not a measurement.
{"series": "Ordered monolayers: R = benzyl; bare Ni(111); 3.21 molecules per nm²", "what_changes": "the head", "about": "These values are gathered from the members' own records, and the series may have further members that aren't given here. A pair of members is compared in the methods that have both. The methods disagree on it if two put it in opposite orders, each by more than any stated margin, and it's otherwise too close to tell if one is within that margin. Signs are counted likewise. A percentage is null where the mean size is within the margin. Agreement between methods doesn't show that they're right.", "quantities": [{"quantity": "the energy of the equation, per molecule, in eV", "methods_and_checks": ["Plane-wave PAW DFT in VASP 6.6.1, at 0 K with no vibrations. rev-vdW-DF2 relaxed the structures, and r²SCAN+rVV10, optB88-vdW and BEEF-vdW are single points on those. These calculations missed our marks against measured monolayers, as their changes of work function are off by 69 to 87%, mostly too negative, and their energies are unchecked. A second, harder search of 55 random layers found a packing over 0.1 eV lower for 3 of them, by up to 0.3 eV (16%). It moved their changes of work function, which depend strongly on the packing, by about 0.14 eV (12%) on average, and by up to 1.6 eV."], "members": [{"member": "R–COOH → RCOO* + ½ H₂", "note": "A ring has leant over, and binds the metal through its own carbons, so its values are unlike an upright layer's, which in BEEF-vdW is often the lower.", "rev-vdW-DF2": -1.68, "r²SCAN+rVV10": -2.04, "optB88-vdW": -1.76, "BEEF-vdW": -0.72}, {"member": "R–PO(OH)₂ → RPO₃H* + ½ H₂", "note": "A ring has leant over, and binds the metal through its own carbons, so its values are unlike an upright layer's, which in BEEF-vdW is often the lower.", "rev-vdW-DF2": -2.1, "r²SCAN+rVV10": -2.46, "optB88-vdW": -2.21, "BEEF-vdW": -0.97}], "agreement": {"margin": 0.1, "all methods": {"on_each_member's_sign": {"agree": 2, "disagree": 0}, "on_each_pair's_order": {"agree": 1, "disagree": 0}}, "r²SCAN+rVV10 against rev-vdW-DF2": {"on_each_member's_sign": {"agree": 2, "disagree": 0}, "on_each_pair's_order": {"agree": 1, "disagree": 0}, "mean_difference": -0.36, "mean_absolute_difference_as_percent_of_the_mean_size": 19.0, "mean_absolute_difference_in_changes_between_members_as_percent_of_their_mean_size": 0.0}, "optB88-vdW against rev-vdW-DF2": {"on_each_member's_sign": {"agree": 2, "disagree": 0}, "on_each_pair's_order": {"agree": 1, "disagree": 0}, "mean_difference": -0.095, "mean_absolute_difference_as_percent_of_the_mean_size": 5.0, "mean_absolute_difference_in_changes_between_members_as_percent_of_their_mean_size": 7.1}, "BEEF-vdW against rev-vdW-DF2": {"on_each_member's_sign": {"agree": 2, "disagree": 0}, "on_each_pair's_order": {"agree": 1, "disagree": 0}, "mean_difference": 1.04, "mean_absolute_difference_as_percent_of_the_mean_size": 55.3, "mean_absolute_difference_in_changes_between_members_as_percent_of_their_mean_size": 40.5}}}, {"quantity": "the change of work function, in eV", "methods_and_checks": ["Plane-wave PAW DFT in VASP 6.6.1, at 0 K with no vibrations. rev-vdW-DF2 relaxed the structures, and r²SCAN+rVV10, optB88-vdW and BEEF-vdW are single points on those. These calculations missed our marks against measured monolayers, as their changes of work function are off by 69 to 87%, mostly too negative, and their energies are unchecked. A second, harder search of 55 random layers found a packing over 0.1 eV lower for 3 of them, by up to 0.3 eV (16%). It moved their changes of work function, which depend strongly on the packing, by about 0.14 eV (12%) on average, and by up to 1.6 eV."], "members": [{"member": "R–COOH → RCOO* + ½ H₂", "note": "A ring has leant over, and binds the metal through its own carbons, so its values are unlike an upright layer's, which in BEEF-vdW is often the lower.", "rev-vdW-DF2": -0.76, "r²SCAN+rVV10": -0.6, "optB88-vdW": -0.68, "BEEF-vdW": -0.57}, {"member": "R–PO(OH)₂ → RPO₃H* + ½ H₂", "note": "A ring has leant over, and binds the metal through its own carbons, so its values are unlike an upright layer's, which in BEEF-vdW is often the lower.", "rev-vdW-DF2": -0.62, "r²SCAN+rVV10": -0.47, "optB88-vdW": -0.57, "BEEF-vdW": -0.41}], "agreement": {"margin": 0.3, "all methods": {"on_each_member's_sign": {"agree": 2, "disagree": 0}, "on_each_pair's_order": {"agree": 0, "disagree": 0, "too_close_to_tell": 1}}, "r²SCAN+rVV10 against rev-vdW-DF2": {"on_each_member's_sign": {"agree": 2, "disagree": 0}, "on_each_pair's_order": {"agree": 0, "disagree": 0, "too_close_to_tell": 1}, "mean_difference": 0.155, "mean_absolute_difference_as_percent_of_the_mean_size": 22.5, "mean_absolute_difference_in_changes_between_members_as_percent_of_their_mean_size": null}, "optB88-vdW against rev-vdW-DF2": {"on_each_member's_sign": {"agree": 2, "disagree": 0}, "on_each_pair's_order": {"agree": 0, "disagree": 0, "too_close_to_tell": 1}, "mean_difference": 0.065, "mean_absolute_difference_as_percent_of_the_mean_size": 9.4, "mean_absolute_difference_in_changes_between_members_as_percent_of_their_mean_size": null}, "BEEF-vdW against rev-vdW-DF2": {"on_each_member's_sign": {"agree": 2, "disagree": 0}, "on_each_pair's_order": {"agree": 0, "disagree": 0, "too_close_to_tell": 1}, "mean_difference": 0.2, "mean_absolute_difference_as_percent_of_the_mean_size": 29.0, "mean_absolute_difference_in_changes_between_members_as_percent_of_their_mean_size": null}}}]}